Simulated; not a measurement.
{"formula": "SrBAsO5", "space_group": "P3_121", "property": "elastic stiffness", "method": {"name": "r²SCAN, from the stresses under strains of about 1% with the atoms relaxed, at 0 K", "program": "dft", "known_error": "In our tests of r²SCAN on semiconductors and insulators without moments, the bulk modulus was typically 6% from the measured one (167 crystals), and the shear modulus 4%, mostly too high (57)."}, "notes": ["The constants are the independent ones, in Voigt's notation, with x along a and y in the plane of a and b.", "The first three moduli are a polycrystal's, as Hill's means of Reuss's and Voigt's bounds, and they give the sound speeds and the Debye temperature. The hydrostatic bulk modulus is a single crystal's, in the limit of zero pressure. The minimum conductivity is Cahill's estimate of what vibrations alone would carry in the same solid fully disordered, at high temperature, and isn't the crystal's.", "An elastically stable crystal can still have unstable vibrations.", "The remaining notes are on the crystal's structure and ground state.", "The gap in r²SCAN is typically 20 to 30% too narrow, by our tests."], "values": {"bulk_modulus_GPa": 92.0, "shear_modulus_GPa": 53.0, "young_modulus_GPa": 133, "poisson_ratio": 0.26, "elastically_stable": true, "elastic_constants_GPa": {"C11": 156, "C12": 62.2, "C13": 39.7, "C33": 241, "C44": 46.2, "C14": -5.3}, "density_g_per_cm3": 4.21, "hydrostatic_bulk_modulus_GPa": 91.3, "bulk_modulus_bounds_GPa": [91.3, 92.8], "shear_modulus_bounds_GPa": [50.8, 55.2], "universal_anisotropy_index": 0.45, "bulk_over_shear_modulus": 1.74, "young_moduli_along_x_y_z_GPa": [127, 127, 226], "linear_compressibilities_along_x_y_z_per_TPa": [4.08, 4.08, 2.81], "longitudinal_sound_speed_km_per_s": 6.21, "transverse_sound_speed_km_per_s": 3.55, "mean_sound_speed_km_per_s": 3.94, "debye_temperature_K": 506, "minimum_lattice_thermal_conductivity_W_per_m_K": 1.4}, "structure": {"cell": {"a": 7.049, "c": 6.962}, "sites": [["Sr", "3a", 0.3933, 0, "1/3"], ["B", "3a", 0.8988, 0, "1/3"], ["As", "3b", 0.4105, 0, "5/6"], ["O", "3b", 0.9685, 0, "5/6"], ["O", "6c", 0.145, 0.6, 0.3284], ["O", "6c", 0.153, 0.3371, 0.0235]], "relaxed_in": "r²SCAN", "starting_structure": "a guess, made by putting other elements into another crystal's structure, and relaxing or resizing it with learned potentials"}, "ground_state": {"method": "r²SCAN", "program": "dft", "energy_above_hull_meV_per_atom": 0, "magnetic_order": "none"}, "run_times": {"this_property": ["r²SCAN relaxation in a fixed cell for the elastic constants, 5 runs (24 atoms, 80 k-points): from 9 s (1 step) to 38 s (6 steps) on 16 vCPUs (AMD EPYC), summing to 2.3 min."]}}